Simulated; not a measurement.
{"formula": "Ra2Ge", "space_group": "Pnma", "property": "Bader charges", "method": {"name": "r²SCAN, with Bader's analysis of the density", "program": "our DFT code", "known_error": "In our tests on over 100 crystals, our DFT code's and VASP's mean charges of an element differed by 0.01 e in the median, and by about 0.3 e at most, in perchlorates, where our DFT code's match a calculation with all the electrons."}, "notes": ["A Bader charge is not an oxidation state: in a salt it's usually smaller, and in an alloy it also counts how the atoms share the space.", "Our own script averages the atoms' charges, and gives any maximum of the density on a bond between two like atoms of a non-metal or metalloid to those atoms.", "Electrons between the atoms, as in an electride, count as an atom's unless the density has a maximum there.", "The values leave out spin–orbit coupling.", "The remaining notes are on the crystal's structure and ground state.", "Nearly all the compounds of Ra from which the hull is built are copies of like elements' compounds, so a missing competing phase is likelier than usual.", "The ground state's two gaps alone don't show whether spin–orbit coupling has inverted the bands."], "caution": "The crystal's structure or ground state is in some doubt; see the notes after the results.", "structure": {"cell": {"a": 8.786, "b": 5.602, "c": 10.51}, "sites": [["Ra", "4c", 0.0191, 0.25, 0.1678], ["Ra", "4c", 0.1428, 0.25, 0.5824], ["Ge", "4c", 0.2478, 0.25, 0.8991]], "relaxed_in": "r²SCAN", "starting_structure": "a guess, made by putting other elements into another crystal's structure, with its cell estimated from like compounds, by learned potentials and a fit to DFT's volumes"}, "values": {"mean_charges_e": {"Ra": 1.07, "Ge": -2.14}, "mean_basin_volumes_Å3": {"Ra": 38.5, "Ge": 52.4}}, "ground_state": {"method": "r²SCAN", "program": "our DFT code", "energy_above_hull_meV_per_atom": 0, "magnetic_order": "none"}, "notes_on_the_results": {"notes": ["The remaining notes are on the crystal's structure and ground state.", "The ground state's bands, in r²SCAN, touch or overlap only slightly, and that functional can close a real gap."]}, "run_times": {"this_property": ["Our DFT code, r²SCAN single point with Bader charges (12 atoms, 200 k-points): 34 s on 16 vCPUs (Intel Xeon)."]}}